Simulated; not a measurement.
{"film": "amorphous In₂O₃", "defect": "one Cl in place of an O", "series": "Cl atoms in place of O in amorphous In₂O₃, from site to site", "method": "Plane-wave PAW DFT in our DFT code, at the one k-point (¼, ¼, ¼) and at the film's own fixed lattice. r²SCAN found the structures, with the middle of a smooth cutoff at 330 eV in the searches and then at 540 eV. HSE06, DD-PBE0 and HISS are single points at those structures, at 510 eV. DD-PBE0 has 1/ε∞ = 0.243 of exact exchange, by the film's calculated ε∞, and HISS is a double range-separated hybrid. An even number of electrons was relaxed without spin, and then tested for a lower magnetic state in r²SCAN, but not in the hybrids. \"HSE06, relaxed\" is no single point, but has each structure converged again in HSE06. At each charge DFT relaxed starting structures about the site. Where a first round of those gave a form of the wanted sort, with an even number of electrons, a learned potential proposed more. The lowest form of that sort was taken, which needn't be the lowest in the cell. Where hops were searched, it then settled, step by step, into any lower minimum that it reaches with its charge kept, either over less than 0.2 eV or, if that minimum is no hop away, by a way no higher than its lowest hop. The film wasn't annealed about it. At +1 it's the ion Cl⁻ at the chosen O's site, or within 2.5 Å of it. At −1, r²SCAN searched for a form that traps two further electrons on metals, of which one lies within 4.2 Å of that site or of the ion. Where there is none, or the level (+1/−1) lies over the conduction edge, it's a shallow donor as far as this search shows, and any such trap is at most metastable. Its starts had the ion at or beside its site, so that form and level are for an ion that has had no time to diffuse away. Parting into a neutral vacancy and a distant ion is often lower, and is estimated apart, where both were calculated. That adds the vacancy's formation energy to that of the added ion that is its cell's lowest in r²SCAN, with no interaction or barrier. Charge 0 wasn't searched, since all three traps of one electron that we tested gave it to the band in a larger cell. A hop moves the defect by over 1.5 Å, or changes which anions are bonded to each other. It keeps its charge all the way, and in r²SCAN has a barrier back of at least 0.15 eV. Ways on which the charge leaves for a band weren't aimed at, and don't count. A move of under 2.5 Å counts only if the ion both loses a metal and gains one. Changing places with an O was hardly searched. A hop may only cross the void that it's in, and leaving that can take several times as much, so the lowest doesn't show how mobile it is. Its hops were aimed at places between the film's atoms. Most leave its own site vacant, though an O may move in. Those by way of a second vacancy, which may be far lower, weren't searched. A hop's barrier is r²SCAN's highest saddle over the start, with no zero-point energy or correction for images. Where it has several, those within 0.1 eV of that one were tested too, and some lower ones, as where its prefactor is large. Its rate adds the waiting time over any of them that lengthens the wait by a quarter or more in some method. An untested one may still be the slowest. A rate is along that one way, and counts no time in any minimum but the start. A hop's end may fall further. A single hop may be undone, so these aren't the activation energies of diffusion. Climbing-image nudged elastic bands (NEBs) ran towards the likeliest neighbouring minima. A saddle was sought at each hump, and any that converged was relaxed down both sides, until saddles, or NEBs with no hump, joined the two ends, or a few rounds had run. The lowest hops found are given, with each sort of end in turn. Rates are from harmonic transition-state theory with quantum modes and no thermal expansion, times Skodje and Truhlar's tunnelling factor for a parabolic barrier. A prefactor is one saddle's rate divided by exp(−barrier/kT), so it includes the zero-point energy, which the barrier leaves out. Every method's rate has r²SCAN's prefactor, in which any other mode within 15 cm⁻¹ of zero counts as 15. The modes are the whole cell's, at the lower cutoff. Structures and charges are r²SCAN's. A way that was still unjoined after a few rounds of NEBs was dropped, unless those put it under every joined hop, in which case more were run. In, Ga and Zn count as bonded to O, F or N within 2.65, 2.35 and 2.5 Å, and to Cl within 0.35 more. Two anions are bonded within 2.1 Å, or 2.3 with Cl. A metal's count of O leaves out an added O₂. Its bond to O is broken or made if it passes that length by 0.15 Å on both sides.", "film's_making": "The film is modelled by 7 cubic, periodic and stoichiometric cells of 180 atoms, with no surface and no hydrogen of their own. A learned potential cooled each from a melt, at 30 K/ps from 1,900 to 700 K, at no pressure. Most compositions were cooled more slowly, but those like this one then tend to crystallise. 5 more of this film's cells were dropped for beginning to crystallise. r²SCAN relaxed the cells to zero pressure, though a cube keeps a shear stress of about 1 GPa, and aged them: it put a vacancy (neutral, and +2) or a proton at each O, or a hydride beside each metal atom, relaxed, undid that and relaxed again, and kept any form that was over 0.04 eV lower with no O–O or metal–metal bond. A wider search can still find lower ones. A sputtered or ALD film isn't made so, and its structure may differ.", "known_errors": "At 14 sites of seven such defects in two compositions, r²SCAN's search was repeated with about twice the starts and paths. Two, of F and Cl in an O's place, found lower starts and hadn't ended. Of the others' 14 lowest barriers, eight stayed within 0.05 eV, and six fell, by 3 to 23%, so a lower hop is often missed. Converged again in cells four times as large, in r²SCAN at the lower cutoff, 13 barriers moved by 0.06 eV (root mean square; 4% of their mean), and one of them by about 20%. Another, which moves 26 atoms, didn't converge there. At the same structures, 94 r²SCAN barriers, none of them O₂'s, differed in VASP by 0.05 eV (root mean square; 4% of their mean), and the oxide ion's by 9%. Against the RPA at the same structures, 131 barriers of F, Cl, N₂ and the oxide ion differed by 8% in r²SCAN, 4% in HSE06, 5% in DD-PBE0 and 14% in HISS (root mean squares, over their mean of 1.3 eV). These defects' prefactors weren't tested, and nor was the harmonic approximation.", "lab_check": "We know of no measured barrier or rate that is surely this defect's, so these values are unchecked.", "cell": {"atoms": "In72 O108", "side_Å": 13.46, "film's_density_g/cm³": 6.77}, "site": "cell 3, site 153 (In4), an O that was chosen at random, apart from its cell's others", "charges": [{"charge": "+1", "start": {"it_is": "a chloride ion", "its_anions": [{"atom": "Cl", "its_metals_(and_how_many_O_each_has)": "In at 2.42 Å (4 O), In at 2.72 Å (6 O), In at 2.75 Å (5 O)", "Bader_charge_e": -0.61}]}, "search": "36 relaxations at neighbouring places, 32 NEBs and 31 saddles, some of which may be the same", "hops": [{"hop": "Cl moves to another place", "its_move_Å": 2.12, "its_metals": {"kept": "In", "lost": "In2", "gained": "In3"}, "from_its_site_at_the_start_and_the_end_Å": [0.5, 2.3], "an_O_ends_within_1_Å_of_where_it_was": false, "saddles_on_the_way": 3, "film's_change": {"furthest_move": "O by 2.36 Å", "move_over_0.5_Å": "16 O, 1 Cl and 8 In", "bonds_broken": "13 In–O", "bonds_made": "15 In–O"}, "saddle": {"its_unstable_mode_moves_most": "Cl", "its_anions": [{"atom": "Cl", "its_metals_(and_how_many_O_each_has)": "In at 2.39 Å (4 O), In at 2.86 Å (5 O)", "Bader_charge_e": -0.65}], "atoms_within_3.5_Å_of_the_moving_Cl_xyz": "Cl 0.00 0.00 0.00; In 1.75 1.09 -1.20; O -0.90 -2.62 0.63; In -2.12 -1.21 1.49; O -2.05 0.31 -1.99; O 2.10 0.77 1.86; O -1.15 0.14 2.83; In 2.37 -1.25 1.55; In 0.42 1.54 2.83; In -2.62 1.87 -0.86; O 2.25 -0.47 -2.59; O 0.58 1.78 -2.94", "imaginary_wavenumber_cm⁻¹": 79}, "end": {"it_is": "a chloride ion", "its_anions": [{"atom": "Cl", "its_metals_(and_how_many_O_each_has)": "In at 2.51 Å (4 O), In at 2.63 Å (4 O), In at 2.77 Å (5 O), In at 2.91 Å (5 O)", "Bader_charge_e": -0.65}]}, "end_over_the_start_eV": {"r²SCAN": 1.47, "HSE06": 1.6, "DD-PBE0": 1.6, "HISS": 1.88}, "barrier_eV": {"r²SCAN": 1.78, "HSE06": 1.85, "DD-PBE0": 1.85, "HISS": 2.09}, "barrier's_range_across_methods": {"eV": 0.31, "percent_of_their_mean": 16}, "zero-point_change_eV": 0.0, "rates": {"100 °C": {"prefactor_THz": 19.0, "log10_of_the_rate_per_second": {"r²SCAN": -10.7, "HSE06": -11.8, "DD-PBE0": -11.8, "HISS": -14.9}, "range_in_decades": 4.2}, "250 °C": {"prefactor_THz": 20.0, "log10_of_the_rate_per_second": {"r²SCAN": -3.8, "HSE06": -4.6, "DD-PBE0": -4.6, "HISS": -6.8}, "range_in_decades": 3.0}, "400 °C": {"prefactor_THz": 20.0, "log10_of_the_rate_per_second": {"r²SCAN": 0.0, "HSE06": -0.6, "DD-PBE0": -0.6, "HISS": -2.3}, "range_in_decades": 2.3}}, "notes": ["At the saddle, a run in relaxed HSE06 failed.", "At the end, relaxing in HSE06 led to another structure, with a move of 0.8 Å, so that has no value.", "Much of the cell rearranges on the way, so its barrier and prefactor may depend strongly on the cell's size."]}], "barriers_of_the_other_hops_that_were_found,_in_r²SCAN_at_the_lower_cutoff_eV": [2.13, 2.33, 2.76, 2.88, 2.89], "notes": ["While its hops were searched, it settled 0.15 eV under the first search's lowest form, in r²SCAN, and they start from there.", "r²SCAN's search also met a minimum 0.54 eV under the start, with the defect 4.1 Å away and 13 of the atoms moved by over 0.5 Å. That may be a gain of the film's own."]}], "note_on_the_runs": "A run of rough relaxations has up to four, with the time of all and the steps of the longest.", "run_times": ["rough r²SCAN relaxations of a search, in our DFT code, 10 runs (180 atoms): 555 to 2,012 s each on 4 vCPUs (AMD EPYC, AMD EPYC 9755, Intel Xeon).", "rough r²SCAN bands, with their saddles and descents, in our DFT code, 32 runs (180 atoms): 274 to 6,366 s each on 4 vCPUs (AMD EPYC, AMD EPYC 9755, Intel Xeon).", "r²SCAN saddle search and single point, in our DFT code (180 atoms): 422 s on 8 vCPUs (AMD EPYC 9755).", "single points in HSE06, DD-PBE0, HISS, with the search for lower states, in our DFT code, 2 runs (180 atoms): 48 to 55 s each on one H100.", "r²SCAN relaxation and single point, in our DFT code (180 atoms): 306 s on 8 vCPUs (AMD EPYC 9755).", "HSE06 relaxation and single point, in our DFT code (180 atoms): 28 s on one H100.", "the whole cell's rough r²SCAN force constants, by finite differences, in our DFT code, 2 runs (180 atoms): 217 to 267 s each on one H100."]}